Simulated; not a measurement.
{"series": "Solutes and the host's own atoms diffusing along the coincidence interface of Cu(111) with Mo(110)", "what_changes": "the moving element", "about": "These values are gathered from the members' own records, and the series may have further members that aren't given here. A pair of members is compared in the methods that have both. The methods disagree on it if two put it in opposite orders, each by more than any stated margin, and it's otherwise too close to tell if one is within that margin. Signs are counted likewise. A percentage is null where the mean size is within the margin. Agreement between methods doesn't show that they're right.", "quantities": [{"quantity": "activation energy in the easiest direction, in eV", "methods_and_checks": [{"for": ["C", "O", "Al", "S", "Cl", "Cu's own atoms", "Ag", "Sn"], "about": "r²SCAN forms and saddles in the DFT code, from a learned potential's search, with the other methods as single points on those structures, scaled to their own lattices. They're at 0 K, with one defect in a small periodic cell. Each activation energy counts from the lowest state in its own cell, so an interface that binds the mover can have a higher one than the crystal and still carry more. H, B, C, N and O were made to travel only as interstitials. Guests weren't tried inside the liner or cap. This sort missed its lab check, of activation energies along wires' interfaces. Differences between liners or caps were off by 0.39 eV, or 128% of their measured size. Real liners and caps are often amorphous, and ours are crystals."}, {"for": ["Mn", "Co"], "about": "r²SCAN forms and saddles in the DFT code, from a learned potential's search, with the other methods as single points on those structures, scaled to their own lattices. They're at 0 K, with one defect in a small periodic cell. Each activation energy counts from the lowest state in its own cell, so an interface that binds the mover can have a higher one than the crystal and still carry more. H, B, C, N and O were made to travel only as interstitials. Guests weren't tried inside the liner or cap. This sort missed its lab check, of activation energies along wires' interfaces. Differences between liners or caps were off by 0.39 eV, or 128% of their measured size. Real liners and caps are often amorphous, and ours are crystals."}], "members": [{"member": "C", "r²SCAN": 1.13, "PBEsol": 1.14, "RPBE": 0.98}, {"member": "O", "r²SCAN": 0.8, "PBEsol": 0.81, "RPBE": 0.59}, {"member": "Al", "r²SCAN": 1.78, "PBEsol": 1.88, "RPBE": 1.59}, {"member": "S", "r²SCAN": 1.41, "PBEsol": 1.51, "RPBE": 1.39}, {"member": "Cl", "note": "For Cl in place of Cu, with one Cu vacancy, at the interface: at its highest point along [-101] the two sides have sheared by 0.5 Å, which one defect couldn't do to a wide interface, so that barrier may depend on the cell's width. For Cl in place of Cu, with one Cu vacancy, at the interface: its highest hop along [-101] moves 5 atoms at once, by 8.1 Å in all, in a cell only 8.8 Å wide, so its barrier may depend on that width.", "r²SCAN": 1.35, "PBEsol": 1.53, "RPBE": 1.25}, {"member": "Mn", "r²SCAN": 1.7, "PBEsol": 1.89, "RPBE": 1.61}, {"member": "Co", "note": "For Co in place of Cu, with one Cu vacancy, at the interface: at its highest point along [1-21] the two sides have sheared by 0.5 Å, which one defect couldn't do to a wide interface, so that barrier may depend on the cell's width.", "r²SCAN": 1.82, "PBEsol": 2.0, "RPBE": 1.71}, {"member": "Cu's own atoms", "r²SCAN": 1.55, "PBEsol": 1.66, "RPBE": 1.43}, {"member": "Ag", "r²SCAN": 1.64, "PBEsol": 1.77, "RPBE": 1.53}, {"member": "Sn", "r²SCAN": 1.58, "PBEsol": 1.68, "RPBE": 1.45}], "agreement": {"margin": 0.05, "PBEsol against r²SCAN": {"on_each_member's_sign": {"agree": 10, "disagree": 0}, "on_each_pair's_order": {"agree": 41, "disagree": 0, "too_close_to_tell": 4}, "mean_difference": 0.111, "mean_absolute_difference_as_percent_of_the_mean_size": 7.5, "mean_absolute_difference_in_changes_between_members_as_percent_of_their_mean_size": 20.4}, "RPBE against r²SCAN": {"on_each_member's_sign": {"agree": 10, "disagree": 0}, "on_each_pair's_order": {"agree": 41, "disagree": 0, "too_close_to_tell": 4}, "mean_difference": -0.123, "mean_absolute_difference_as_percent_of_the_mean_size": 8.3, "mean_absolute_difference_in_changes_between_members_as_percent_of_their_mean_size": 16.9}}}, {"quantity": "segregation energy of the lowest state, in eV (negative where it's bound)", "methods_and_checks": [{"for": ["C", "O", "Al", "S", "Cl", "Ag", "Sn"], "about": "r²SCAN forms and saddles in the DFT code, from a learned potential's search, with the other methods as single points on those structures, scaled to their own lattices. They're at 0 K, with one defect in a small periodic cell. Each activation energy counts from the lowest state in its own cell, so an interface that binds the mover can have a higher one than the crystal and still carry more. H, B, C, N and O were made to travel only as interstitials. Guests weren't tried inside the liner or cap. This sort missed its lab check, of activation energies along wires' interfaces. Differences between liners or caps were off by 0.39 eV, or 128% of their measured size. Real liners and caps are often amorphous, and ours are crystals."}, {"for": ["Mn", "Co"], "about": "r²SCAN forms and saddles in the DFT code, from a learned potential's search, with the other methods as single points on those structures, scaled to their own lattices. They're at 0 K, with one defect in a small periodic cell. Each activation energy counts from the lowest state in its own cell, so an interface that binds the mover can have a higher one than the crystal and still carry more. H, B, C, N and O were made to travel only as interstitials. Guests weren't tried inside the liner or cap. This sort missed its lab check, of activation energies along wires' interfaces. Differences between liners or caps were off by 0.39 eV, or 128% of their measured size. Real liners and caps are often amorphous, and ours are crystals."}], "members": [{"member": "C", "r²SCAN": -1.99, "PBEsol": -1.96, "RPBE": -2.03}, {"member": "O", "r²SCAN": -1.61, "PBEsol": -1.72, "RPBE": -1.67}, {"member": "Al", "r²SCAN": -0.23, "PBEsol": -0.17, "RPBE": -0.23}, {"member": "S", "r²SCAN": -0.73, "PBEsol": -0.7, "RPBE": -0.82}, {"member": "Cl", "note": "For Cl in place of Cu, with one Cu vacancy, at the interface: at its highest point along [-101] the two sides have sheared by 0.5 Å, which one defect couldn't do to a wide interface, so that barrier may depend on the cell's width. For Cl in place of Cu, with one Cu vacancy, at the interface: its highest hop along [-101] moves 5 atoms at once, by 8.1 Å in all, in a cell only 8.8 Å wide, so its barrier may depend on that width.", "r²SCAN": -0.46, "PBEsol": -0.52, "RPBE": -0.52}, {"member": "Mn", "r²SCAN": -0.14, "PBEsol": -0.23, "RPBE": -0.2}, {"member": "Co", "note": "For Co in place of Cu, with one Cu vacancy, at the interface: at its highest point along [1-21] the two sides have sheared by 0.5 Å, which one defect couldn't do to a wide interface, so that barrier may depend on the cell's width.", "r²SCAN": -0.24, "PBEsol": -0.42, "RPBE": -0.38}, {"member": "Ag", "r²SCAN": -0.08, "PBEsol": -0.09, "RPBE": -0.16}, {"member": "Sn", "r²SCAN": -0.4, "PBEsol": -0.36, "RPBE": -0.47}], "agreement": {"margin": 0.05, "PBEsol against r²SCAN": {"on_each_member's_sign": {"agree": 9, "disagree": 0}, "on_each_pair's_order": {"agree": 33, "disagree": 2, "too_close_to_tell": 1}, "mean_difference": -0.0322, "mean_absolute_difference_as_percent_of_the_mean_size": 10.4, "mean_absolute_difference_in_changes_between_members_as_percent_of_their_mean_size": 13.1}, "RPBE against r²SCAN": {"on_each_member's_sign": {"agree": 9, "disagree": 0}, "on_each_pair's_order": {"agree": 32, "disagree": 0, "too_close_to_tell": 4}, "mean_difference": -0.0667, "mean_absolute_difference_as_percent_of_the_mean_size": 10.2, "mean_absolute_difference_in_changes_between_members_as_percent_of_their_mean_size": 5.7}}}, {"quantity": "activation energy in the easiest direction less the perfect crystal's, in eV", "methods_and_checks": [{"for": ["C", "O", "Al", "S", "Cl", "Cu's own atoms", "Ag", "Sn"], "about": "r²SCAN forms and saddles in the DFT code, from a learned potential's search, with the other methods as single points on those structures, scaled to their own lattices. They're at 0 K, with one defect in a small periodic cell. Each activation energy counts from the lowest state in its own cell, so an interface that binds the mover can have a higher one than the crystal and still carry more. H, B, C, N and O were made to travel only as interstitials. Guests weren't tried inside the liner or cap. This sort missed its lab check, of activation energies along wires' interfaces. Differences between liners or caps were off by 0.39 eV, or 128% of their measured size. Real liners and caps are often amorphous, and ours are crystals."}, {"for": ["Mn", "Co"], "about": "r²SCAN forms and saddles in the DFT code, from a learned potential's search, with the other methods as single points on those structures, scaled to their own lattices. They're at 0 K, with one defect in a small periodic cell. Each activation energy counts from the lowest state in its own cell, so an interface that binds the mover can have a higher one than the crystal and still carry more. H, B, C, N and O were made to travel only as interstitials. Guests weren't tried inside the liner or cap. This sort missed its lab check, of activation energies along wires' interfaces. Differences between liners or caps were off by 0.39 eV, or 128% of their measured size. Real liners and caps are often amorphous, and ours are crystals."}], "members": [{"member": "C", "r²SCAN": -0.03, "PBEsol": -0.06, "RPBE": -0.08}, {"member": "O", "r²SCAN": 0.2, "PBEsol": 0.23, "RPBE": 0.13}, {"member": "Al", "r²SCAN": -0.1, "PBEsol": -0.1, "RPBE": -0.04}, {"member": "S", "r²SCAN": -0.06, "PBEsol": -0.1, "RPBE": 0.11}, {"member": "Cl", "note": "For Cl in place of Cu, with one Cu vacancy, at the interface: at its highest point along [-101] the two sides have sheared by 0.5 Å, which one defect couldn't do to a wide interface, so that barrier may depend on the cell's width. For Cl in place of Cu, with one Cu vacancy, at the interface: its highest hop along [-101] moves 5 atoms at once, by 8.1 Å in all, in a cell only 8.8 Å wide, so its barrier may depend on that width.", "r²SCAN": -0.09, "PBEsol": -0.06, "RPBE": 0.01}, {"member": "Mn", "r²SCAN": -0.18, "PBEsol": -0.14, "RPBE": -0.04}, {"member": "Co", "note": "For Co in place of Cu, with one Cu vacancy, at the interface: at its highest point along [1-21] the two sides have sheared by 0.5 Å, which one defect couldn't do to a wide interface, so that barrier may depend on the cell's width.", "r²SCAN": -0.17, "PBEsol": -0.36, "RPBE": -0.14}, {"member": "Cu's own atoms", "r²SCAN": -0.41, "PBEsol": -0.41, "RPBE": -0.26}, {"member": "Ag", "r²SCAN": -0.16, "PBEsol": -0.15, "RPBE": -0.03}, {"member": "Sn", "r²SCAN": -0.1, "PBEsol": -0.09, "RPBE": 0.0}], "agreement": {"margin": 0.05, "PBEsol against r²SCAN": {"on_each_member's_sign": {"agree": 9, "disagree": 0, "too_close_to_tell": 1}, "on_each_pair's_order": {"agree": 26, "disagree": 0, "too_close_to_tell": 19}, "mean_difference": -0.014, "mean_absolute_difference_as_percent_of_the_mean_size": 25.3, "mean_absolute_difference_in_changes_between_members_as_percent_of_their_mean_size": 39.7}, "RPBE against r²SCAN": {"on_each_member's_sign": {"agree": 3, "disagree": 1, "too_close_to_tell": 6}, "on_each_pair's_order": {"agree": 23, "disagree": 2, "too_close_to_tell": 20}, "mean_difference": 0.076, "mean_absolute_difference_as_percent_of_the_mean_size": 66.7, "mean_absolute_difference_in_changes_between_members_as_percent_of_their_mean_size": 59.2}}}, {"quantity": "activation energy of that mover's dilute flux in the easiest direction less the perfect crystal's, in eV (with the segregation energy counted)", "methods_and_checks": [{"for": ["C", "O", "Al", "S", "Cl", "Ag", "Sn"], "about": "r²SCAN forms and saddles in the DFT code, from a learned potential's search, with the other methods as single points on those structures, scaled to their own lattices. They're at 0 K, with one defect in a small periodic cell. Each activation energy counts from the lowest state in its own cell, so an interface that binds the mover can have a higher one than the crystal and still carry more. H, B, C, N and O were made to travel only as interstitials. Guests weren't tried inside the liner or cap. This sort missed its lab check, of activation energies along wires' interfaces. Differences between liners or caps were off by 0.39 eV, or 128% of their measured size. Real liners and caps are often amorphous, and ours are crystals."}, {"for": ["Mn", "Co"], "about": "r²SCAN forms and saddles in the DFT code, from a learned potential's search, with the other methods as single points on those structures, scaled to their own lattices. They're at 0 K, with one defect in a small periodic cell. Each activation energy counts from the lowest state in its own cell, so an interface that binds the mover can have a higher one than the crystal and still carry more. H, B, C, N and O were made to travel only as interstitials. Guests weren't tried inside the liner or cap. This sort missed its lab check, of activation energies along wires' interfaces. Differences between liners or caps were off by 0.39 eV, or 128% of their measured size. Real liners and caps are often amorphous, and ours are crystals."}], "members": [{"member": "C", "r²SCAN": -2.03, "PBEsol": -2.02, "RPBE": -2.11}, {"member": "O", "r²SCAN": -1.41, "PBEsol": -1.49, "RPBE": -1.54}, {"member": "Al", "r²SCAN": -0.33, "PBEsol": -0.27, "RPBE": -0.27}, {"member": "S", "r²SCAN": -0.79, "PBEsol": -0.81, "RPBE": -0.71}, {"member": "Cl", "note": "For Cl in place of Cu, with one Cu vacancy, at the interface: at its highest point along [-101] the two sides have sheared by 0.5 Å, which one defect couldn't do to a wide interface, so that barrier may depend on the cell's width. For Cl in place of Cu, with one Cu vacancy, at the interface: its highest hop along [-101] moves 5 atoms at once, by 8.1 Å in all, in a cell only 8.8 Å wide, so its barrier may depend on that width.", "r²SCAN": -0.55, "PBEsol": -0.58, "RPBE": -0.51}, {"member": "Mn", "r²SCAN": -0.33, "PBEsol": -0.37, "RPBE": -0.24}, {"member": "Co", "note": "For Co in place of Cu, with one Cu vacancy, at the interface: at its highest point along [1-21] the two sides have sheared by 0.5 Å, which one defect couldn't do to a wide interface, so that barrier may depend on the cell's width.", "r²SCAN": -0.41, "PBEsol": -0.78, "RPBE": -0.52}, {"member": "Ag", "r²SCAN": -0.24, "PBEsol": -0.25, "RPBE": -0.19}, {"member": "Sn", "r²SCAN": -0.49, "PBEsol": -0.45, "RPBE": -0.47}], "agreement": {"margin": 0.05, "PBEsol against r²SCAN": {"on_each_member's_sign": {"agree": 9, "disagree": 0}, "on_each_pair's_order": {"agree": 31, "disagree": 2, "too_close_to_tell": 3}, "mean_difference": -0.0489, "mean_absolute_difference_as_percent_of_the_mean_size": 10.0, "mean_absolute_difference_in_changes_between_members_as_percent_of_their_mean_size": 19.2}, "RPBE against r²SCAN": {"on_each_member's_sign": {"agree": 9, "disagree": 0}, "on_each_pair's_order": {"agree": 31, "disagree": 0, "too_close_to_tell": 5}, "mean_difference": 0.00222, "mean_absolute_difference_as_percent_of_the_mean_size": 10.0, "mean_absolute_difference_in_changes_between_members_as_percent_of_their_mean_size": 15.4}}}]}